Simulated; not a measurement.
{"series": "The size of Pd on a site of Al in crystals with a gap, at the charge 0", "what_changes": "the host", "about": "These values are gathered from the members' own records, and the series may have further members that aren't given here. A pair of members is compared in the methods that have both. The methods disagree on it if two put it in opposite orders, each by more than any stated margin, and it's otherwise too close to tell if one is within that margin. Signs are counted likewise. A percentage is null where the mean size is within the margin. Agreement between methods doesn't show that they're right.", "quantities": [{"quantity": "the relaxation volume, in Å³", "methods_and_checks": ["Plane-wave PAW DFT, from supercells' stresses, with each method on its own lattice. Against measurements, and as a share of their mean size, HSE06 missed the volumes of 12 dopants in Si, Ge, GaAs and diamond by 20% on average, the pressure shifts of 16 levels in Si, Ge, GaAs and InP by 19%, and the traceless dipoles of 6 defects in Si and diamond by 26%, with every clear sign right. Most of those levels' shifts are largely the band's own. No other host was checked, and so no oxide or nitride."], "members": [{"member": "wurtzite AlN", "HSE06": 7.0, "DD-r²SCAN": 7.0, "r²SCAN": 7.2}, {"member": "α-Al2O3", "HSE06": 7.3, "DD-r²SCAN": 7.2, "r²SCAN": 7.7}], "agreement": {"margin": 0.7, "all methods": {"on_each_member's_sign": {"agree": 2, "disagree": 0}, "on_each_pair's_order": {"agree": 0, "disagree": 0, "too_close_to_tell": 1}}, "DD-r²SCAN against HSE06": {"on_each_member's_sign": {"agree": 2, "disagree": 0}, "on_each_pair's_order": {"agree": 0, "disagree": 0, "too_close_to_tell": 1}, "mean_difference": -0.05, "mean_absolute_difference_as_percent_of_the_mean_size": 0.7, "mean_absolute_difference_in_changes_between_members_as_percent_of_their_mean_size": null}, "r²SCAN against HSE06": {"on_each_member's_sign": {"agree": 2, "disagree": 0}, "on_each_pair's_order": {"agree": 0, "disagree": 0, "too_close_to_tell": 1}, "mean_difference": 0.3, "mean_absolute_difference_as_percent_of_the_mean_size": 4.2, "mean_absolute_difference_in_changes_between_members_as_percent_of_their_mean_size": null}}}]}